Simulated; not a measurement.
{"formula": "RbNa2Au3P2", "space_group": "R-3m", "property": "band gap", "method": {"name": "HSE06, without phonons or spin–orbit coupling, but for the values that name the coupling", "program": "dft", "known_error": "In our tests on 27 semiconductors to which it gave under 1 eV, HSE06 missed the measured gap by 0.2 eV on average."}, "notes": ["The change that spin–orbit coupling makes to the gap is from HSE06 made self-consistent with it.", "In our tests on 16 gaps under 4 eV, HSE06 with the coupling was 0.2 eV narrower than measured on average, and it can be 1 eV narrower in an ionic crystal.", "Coordinates of k are in the reciprocal axes of the conventional cell."], "values": {"band_gap_eV": 0.83, "gap_type": "indirect", "valence_top_at": "zone-boundary point k = (0, 0, 1.5)", "conduction_bottom_at": "zone-boundary point k = (0, 0.5, 1)", "least_direct_gap_eV": 1.08, "least_direct_gap_at": "zone-boundary point k = (0, 0, 1.5)", "band_gap_with_spin_orbit_eV": 0.69, "least_direct_gap_with_spin_orbit_eV": 0.83}, "structure": {"cell": {"a": 5.898, "c": 19.034}, "sites": [["Rb", "3a", 0, 0, 0], ["Na", "6c", 0, 0, 0.4125], ["Au", "9d", 0.5, 0, 0.5], ["P", "6c", 0, 0, 0.2567]], "relaxed_in": "r²SCAN", "starting_structure": "a guess, made by putting other elements into another crystal's structure, and relaxing or resizing it with learned potentials"}, "ground_state": {"method": "r²SCAN", "program": "dft", "energy_above_hull_meV_per_atom": 13, "band_gap_eV": 0.62, "band_gap_with_spin_orbit_eV": 0.47, "magnetic_order": "none"}, "run_times": {"this_property": ["HSE06 single point with band energies, 2 runs (8 atoms): 10 s (25 k-points, bands at 2 k-points) and 17 s (108 k-points, bands at 3 k-points) on 16 vCPUs.", "HSE06+SOC single point with band energies (8 atoms, 25 k-points, bands at 2 k-points): 2.1 min on 16 vCPUs (Intel Xeon).", "Together these used 41 vCPU-minutes."]}}